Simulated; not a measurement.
{"title": "Ordered monolayers of R–Si(OH)₃ (R = undec-10-enyl) on 4H-SiC(0001), with one OH on each top Si atom", "method": "Plane-wave PAW DFT in VASP 6.6.1, at 0 K with no vibrations. rev-vdW-DF2 relaxed the structures, and r²SCAN+rVV10, optB88-vdW and BEEF-vdW are single points on those. The three vdW-DFs use VASP's recommended PAW datasets at 500 eV, and r²SCAN+rVV10 harder ones at 600 eV. The single points have real-space projectors, a dipole correction and on a metal a finer mesh of k-points than the relaxations. Smearing is Gaussian, of 0.15 eV on a metal and otherwise 0.03, and energies are extrapolated to none. At each density, rigid molecules with extended chains were packed from random starts, the learned potential PET-MAD-S with D3 relaxed and varied the best of those, and DFT relaxed the lowest few. The free molecule is the lowest of up to four conformers, with its chain extended.", "known_errors": "This kind of calculation missed our marks against measured monolayers, each of which was compared at its measured density, or else at the one with the lowest energy per molecule. For 33 layers the change of work function was off by 0.5 to 0.6 eV (69 to 87%, by the functional), mostly too negative, which is about as poor as guessing one value. Only 8 of those were measured from a clean face, and there rev-vdW-DF2 was off by 0.4 eV (56%). The tilts of 22 were off by 23° (109%), mostly too large. The thicknesses of 13 were off by 18%, and the densities of 18 by 19%, both mostly too small. The energies are unchecked. A second, harder search of 55 random layers found a packing over 0.1 eV lower for 3 of them, by up to 0.3 eV (16%). It moved their changes of work function, which depend strongly on the packing, by about 0.14 eV (12%) on average, and by up to 1.6 eV. Finer k-points moved 16 layers' energies by at most 0.02 eV (0.3% on average). The layer is a perfect crystal with at most three molecules in its cell, on a flat face. So small a cell can space the heads unevenly, which overstates a layer's crowding. A real layer has disordered chains, domains and pinholes, and may rebuild the face, as thiolates do on Cu, Ag and Au by binding adatoms. The search started from the stated form of the head, with acidic protons free to move, so another form may be lower. No barrier to forming the layer, or to its falling apart, was calculated. The energies leave out the entropy that a gas loses on binding, and any solvent, so they don't by themselves say which density forms. Its silanols aren't condensed with each other, as a real silane layer's partly are.", "face": {"name": "4H-SiC(0001), with one OH on each top Si atom", "made": "The slab was cut from the bulk crystal, with 4 bilayers and an H-capped back. The lowest bilayer and its H are held. The best arrangements from annealing with the learned potential PET-MAD-S were at most 0.01 eV lower in DFT. It keeps the lattice constants of r²SCAN+rVV10, and was relaxed again in each layer's own cell.", "reference": "In some cells the clean face takes another form, which in rev-vdW-DF2 lowers its energy by 0.17 eV per nm², and changes its work function by +0.25 eV. The energies and changes of work function all count from that form, whose gain per area and vacuum level are from runs in one such cell.", "caveat": "The full, ordered layer is an idealised ending. It ends on a hexagonally stacked bilayer, which is one of this polytype's two sorts of terrace."}, "molecule": {"formula": "C₁₁H₂₄O₃Si", "smiles": "O[Si](O)(O)CCCCCCCCCC=C", "R": "undec-10-enyl"}, "equation": "O–H* + R–Si(OH)₃ → O–Si(OH)₂R* + H₂O", "notation": "* marks what is on the face, and a negative energy is downhill from the clean face and the gas. A tilt is from the face's normal, and the thickness runs from the clean face's highest atom to each molecule's highest, both other than H, and is averaged over the cell's molecules. The change of work function is that of the vacuum level over the face, against that under the slab. It leaves out band bending.", "layers": [{"molecules_per_nm²": 4.88, "area_per_molecule_Å²": 20.5, "molecules_in_the_cell": 2, "k_points": "2×3", "energy_of_the_equation_per_molecule_eV": {"rev-vdW-DF2": -0.62, "r²SCAN+rVV10": -0.7, "optB88-vdW": -1.07, "BEEF-vdW": 0.08}, "energy_per_area_in_rev-vdW-DF2_eV_per_nm²": -3.0, "change_of_work_function_eV": {"rev-vdW-DF2": -0.01, "r²SCAN+rVV10": 0.04, "optB88-vdW": -0.01, "BEEF-vdW": 0.01}, "tilt_of_each_tail_degrees": [23, 28], "thickness_Å": 14.5, "gauche_bonds_within_the_cell's_tails": 0, "each_molecule's_bonds_to_the_face_Å": ["Si–O 1.63", "Si–O 1.67"], "packings_relaxed_with_the_potential": 80, "DFT's_other_packings_above_it_eV_per_molecule": [0.07, 0.09]}, {"molecules_per_nm²": 4.07, "area_per_molecule_Å²": 24.6, "molecules_in_the_cell": 1, "k_points": "4×4", "energy_of_the_equation_per_molecule_eV": {"rev-vdW-DF2": -1.13, "r²SCAN+rVV10": -1.22, "optB88-vdW": -1.61, "BEEF-vdW": -0.6}, "energy_per_area_in_rev-vdW-DF2_eV_per_nm²": -4.6, "change_of_work_function_eV": {"rev-vdW-DF2": 0.97, "r²SCAN+rVV10": 1.02, "optB88-vdW": 0.97, "BEEF-vdW": 0.98}, "tilt_of_each_tail_degrees": [42], "thickness_Å": 12.5, "gauche_bonds_within_the_cell's_tails": 0, "each_molecule's_bonds_to_the_face_Å": ["Si–O 1.66"], "packings_relaxed_with_the_potential": 80, "DFT's_other_packings_above_it_eV_per_molecule": [0.01, 0.05]}, {"molecules_per_nm²": 3.49, "area_per_molecule_Å²": 28.7, "molecules_in_the_cell": 2, "k_points": "2×3", "energy_of_the_equation_per_molecule_eV": {"rev-vdW-DF2": -1.12, "r²SCAN+rVV10": -1.15, "optB88-vdW": -1.57, "BEEF-vdW": -0.71}, "energy_per_area_in_rev-vdW-DF2_eV_per_nm²": -3.9, "change_of_work_function_eV": {"rev-vdW-DF2": 0.78, "r²SCAN+rVV10": 0.81, "optB88-vdW": 0.78, "BEEF-vdW": 0.78}, "tilt_of_each_tail_degrees": [46, 50], "thickness_Å": 11.3, "gauche_bonds_within_the_cell's_tails": 0, "each_molecule's_bonds_to_the_face_Å": ["Si–O 1.70", "Si–O 1.66"], "packings_relaxed_with_the_potential": 80, "DFT's_other_packings_above_it_eV_per_molecule": [0.06, 0.07]}], "between_the_densities": {"molecules_per_nm²_with_the_lowest_energy_per_molecule": {"rev-vdW-DF2": 4.07, "r²SCAN+rVV10": 4.07, "optB88-vdW": 4.07, "BEEF-vdW": 3.49}, "one_density_is_within_0.05_eV_of_the_lowest_in_every_method": false, "energy_of_each_added_molecule_eV": {"from 3.49 to 4.07 per nm²": {"rev-vdW-DF2": -1.2, "r²SCAN+rVV10": -1.6, "optB88-vdW": -1.8, "BEEF-vdW": 0.1}, "from 4.07 to 4.88 per nm²": {"rev-vdW-DF2": 1.9, "r²SCAN+rVV10": 1.9, "optB88-vdW": 1.6, "BEEF-vdW": 3.5}}, "note": "An added molecule's energy is a small difference between two layers, which magnifies their errors several times."}, "structure_of_one_layer": {"molecules_per_nm²": 4.07, "cell_Å": [[-2.663, -4.612, 0.0], [2.663, -4.612, 0.0], [0.0, 0.0, 48.0]], "atoms_Å": ["C 0.00 -6.15 2.10 held", "H 0.00 -6.15 1.00 held", "Si 0.89 -4.61 2.73 held", "C 0.89 -4.61 4.63", "Si -0.00 -6.15 5.26", "C -0.00 -6.15 7.15", "Si -0.89 -1.54 7.79", "C -0.89 -1.54 9.68", "Si -0.00 -6.15 10.29", "O -0.11 -6.06 11.96", "H 0.18 -6.82 12.54", "C 0.00 -3.08 2.10 held", "H 0.00 -3.07 1.00 held", "Si 0.89 -1.54 2.73 held", "C 0.89 -1.54 4.62", "Si 0.00 -3.08 5.26", "C 0.00 -3.07 7.15", "Si -0.89 -7.69 7.80", "C -0.90 -7.69 9.71", "Si -0.01 -3.06 10.35", "O -0.03 -2.92 11.99", "C 0.00 -0.00 2.10 held", "H 0.00 0.00 1.00 held", "Si -1.78 -3.08 2.73 held", "C -1.78 -3.08 4.63", "Si 0.00 0.00 5.26", "C -2.66 -4.61 7.16", "Si -0.88 -4.61 7.79", "C -0.88 -4.60 9.69", "Si -2.66 -4.61 10.28", "O -2.61 -4.62 11.95", "H 3.44 -5.22 12.25", "Si -0.16 -3.03 13.64", "O -1.79 -2.98 14.00", "O 0.62 -4.42 14.04", "C 0.56 -1.69 14.70", "C 0.99 -2.21 16.09", "C 1.82 -1.17 16.85", "C 2.49 -1.73 18.11", "C 3.46 -0.72 18.74", "C 4.23 -1.28 19.94", "C 5.19 -0.26 20.55", "C 6.00 -0.79 21.73", "C 7.01 0.24 22.26", "C 7.87 -0.27 23.37", "C 8.20 0.42 24.47", "H -2.35 -3.78 13.89", "H 0.66 -5.03 13.27", "H 1.45 -1.25 14.23", "H -0.19 -0.89 14.83", "H 0.10 -2.50 16.68", "H 1.60 -3.12 15.97", "H 1.19 -0.30 17.11", "H 2.61 -0.80 16.17", "H 3.06 -2.64 17.84", "H 1.73 -2.05 18.85", "H 2.90 0.18 19.05", "H 4.18 -0.38 17.98", "H 3.51 -1.63 20.72", "H 4.79 -2.17 19.63", "H 5.88 0.10 19.77", "H 4.62 0.63 20.88", "H 6.55 -1.71 21.42", "H 5.32 -1.10 22.55", "H 7.65 0.55 21.41", "H 6.47 1.15 22.59", "H 8.26 -1.29 23.25", "H 8.86 -0.00 25.24", "H 7.84 1.44 24.64"]}, "run_times": ["rev-vdW-DF2 relaxation of a molecule in VASP, with the learned potential PET-MAD-S choosing the steps, 3 runs (39 atoms): 426 to 621 s each on 32 vCPUs (AMD EPYC).", "single points of a molecule in VASP, in rev-vdW-DF2, optB88-vdW, BEEF-vdW (39 atoms): 447 s on 32 vCPUs (Intel Xeon).", "single points of a molecule in VASP, in r²SCAN+rVV10 (39 atoms): 502 s on 32 vCPUs (Intel Xeon).", "rev-vdW-DF2 relaxation of a molecule in VASP, with the learned potential PET-MAD-S choosing the steps (3 atoms): 206 s on 8 vCPUs (AMD EPYC).", "single points of a molecule in VASP, in rev-vdW-DF2, optB88-vdW, BEEF-vdW (3 atoms): 410 s on 8 vCPUs (AMD EPYC).", "single points of a molecule in VASP, in r²SCAN+rVV10 (3 atoms): 295 s on 8 vCPUs (AMD EPYC).", "search over packings with the learned potential PET-MAD-S and D3, 2 runs (127 to 149 atoms): 1,111 to 1,198 s each on 32 vCPUs (AMD EPYC).", "rev-vdW-DF2 relaxation in VASP, with the learned potential PET-MAD-S choosing the steps, 13 runs (55 to 149 atoms): 254 to 1,067 s each on 32 vCPUs (AMD EPYC, Intel Xeon).", "single points in VASP, in rev-vdW-DF2, optB88-vdW, BEEF-vdW, 5 runs (55 to 149 atoms): 317 to 530 s each on 32 vCPUs (AMD EPYC, Intel Xeon).", "single points in VASP, in r²SCAN+rVV10, 6 runs (33 to 149 atoms): 300 to 930 s each on 32 vCPUs (AMD EPYC, Intel Xeon).", "single points in VASP, in rev-vdW-DF2, with spin, 3 runs (69 to 149 atoms): 333 to 557 s each on 32 vCPUs (AMD EPYC, Intel Xeon).", "search over packings with the learned potential PET-MAD-S and D3 (69 atoms): 497 s on 16 vCPUs (AMD EPYC).", "rev-vdW-DF2 relaxation in VASP, with the learned potential PET-MAD-S choosing the steps, 2 runs (33 atoms): 391 to 816 s each on 16 vCPUs (AMD EPYC).", "single points in VASP, in rev-vdW-DF2, optB88-vdW, BEEF-vdW (33 atoms): 451 s on 16 vCPUs (AMD EPYC)."]}